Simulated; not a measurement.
{"series": "Local modes of Mg_Hf–N_O in polar orthorhombic HfO₂, by charge", "what_changes": "the charge", "about": "These values are gathered from the members' own records, and the series may have further members that aren't given here. A pair of members is compared in the methods that have both. The methods disagree on it if two put it in opposite orders, each by more than any stated margin, and it's otherwise too close to tell if one is within that margin. Signs are counted likewise. A percentage is null where the mean size is within the margin. Agreement between methods doesn't show that they're right.", "quantities": [{"quantity": "the harmonic wavenumber of the highest local vibrational mode of the defect's light atoms and their neighbours, in cm⁻¹", "methods_and_checks": ["Plane-wave PAW DFT in VASP, by finite displacements, in cells of 64 to 224 sites. Each method relaxes the defect itself, on one fixed lattice. A mode counts as local only outside the host's phonon bands, so a defect with none may still vibrate faster than one whose mode lies in a gap between them. Another method's value is for the mode that is highest in r²SCAN, though it may not be that method's own highest. It's r²SCAN's value times their ratio, which may be from a smaller cell or fewer k-points. A small v is a vacancy. For modes of heavier atoms, r²SCAN passed a check against 45 measured lines in semiconductors, with none in an oxide. It found no mode for one. Its harmonic values of the rest were 2.0% off on average and 9% at worst, and its changes between defects in one host were 8% off, with the right sign in 269 of the 270 that were over 3%. HSE06 was about 2% off, and PBEsol and RPBE 3 to 4% too low."], "members": [{"member": "+2", "note": "In r²SCAN it lies 43% above the host's phonon bands. The light atom with the largest share is N (60%), which is nearest to O at 1.35 Å and O at 1.37 Å.", "r²SCAN": 1128.0, "HSE06": 1208.0, "PBEsol": 1115.0, "RPBE": 1091.0}, {"member": "+3", "note": "In r²SCAN it lies 64% above the host's phonon bands. The light atom with the largest share is N (56%), which is nearest to O at 1.26 Å and O at 1.27 Å.", "r²SCAN": 1293.0, "HSE06": 1419.0, "PBEsol": 1264.0, "RPBE": 1232.0}], "agreement": {"margin": 10.0, "all methods": {"on_each_member's_sign": {"agree": 2, "disagree": 0}, "on_each_pair's_order": {"agree": 1, "disagree": 0}}, "HSE06 against r²SCAN": {"on_each_member's_sign": {"agree": 2, "disagree": 0}, "on_each_pair's_order": {"agree": 1, "disagree": 0}, "mean_difference": 103.0, "mean_absolute_difference_as_percent_of_the_mean_size": 8.5, "mean_absolute_difference_in_changes_between_members_as_percent_of_their_mean_size": 27.9}, "PBEsol against r²SCAN": {"on_each_member's_sign": {"agree": 2, "disagree": 0}, "on_each_pair's_order": {"agree": 1, "disagree": 0}, "mean_difference": -21.0, "mean_absolute_difference_as_percent_of_the_mean_size": 1.7, "mean_absolute_difference_in_changes_between_members_as_percent_of_their_mean_size": 9.7}, "RPBE against r²SCAN": {"on_each_member's_sign": {"agree": 2, "disagree": 0}, "on_each_pair's_order": {"agree": 1, "disagree": 0}, "mean_difference": -49.0, "mean_absolute_difference_as_percent_of_the_mean_size": 4.0, "mean_absolute_difference_in_changes_between_members_as_percent_of_their_mean_size": 14.5}}}]}